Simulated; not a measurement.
{"material": "amorphous Ge₁₂Sb₁₁Se₅₁.₆S₂₅.₄", "family": "chalcogenide glasses", "design": {"Ge": 12, "As": 0, "Sb": 11, "Si": 0, "Ga": 0, "chalcogens": {"Se": 67, "S": 33}}, "nominal_atomic_percent": {"Ge": 12, "Sb": 11, "Se": 51.59, "S": 25.41}, "method": "One small cell of this glass. Two learned potentials were used, both NEPs fitted to r²SCAN-D3. The second is the first, fitted further with 1,739 structures of Sb with S, Se or Te. The second quenched this cell from the melt, at the density of its own larger glasses. The first's quench, which is also among the runs, only gave the glass's own record its density. r²SCAN-D3 in the DFT code relaxed the atoms without spin, with the volume held, and HSE06 was run on the result. A gap lies between a cell's highest filled and lowest empty levels at Γ. The gap without tail states leaves about four orbitals per hundred atoms out of each band. The formation energy is from the elements' crystals, with no correction. The quench is many orders of magnitude faster than any real melt's, and the glass has no hydrogen or pores, so a deposited film may be denser or lighter. This composition may crystallise or unmix when it is really melted. The potentials' structures are approximate, which can leave the gaps a little too narrow, and the second's haven't been compared with measurements.", "check_against_measurements": "None of these values has been checked against measurements.", "atoms_in_the_cell": {"Ge": 9, "S": 20, "Sb": 8, "Se": 40}, "shows_crystalline_order": false, "formation_energy_ev_per_atom": -0.088, "r2scan_gap_ev": null, "r2scan_gap_without_tail_states_ev": 1.789, "hse06_gap_ev": null, "hse06_gap_without_tail_states_ev": 2.342, "relaxation": {"converged": true, "largest_force_left_ev_per_angstrom": 0.037}, "structure_from_the_learned_potential": {"cubic_cell_side_angstrom": 13.392, "positions_angstrom": {"Ge": [[2.698, 7.209, 3.62], [5.693, 5.737, 2.942], [6.892, 3.118, 0.826], [8.311, 1.322, 8.628], [0.206, 0.352, 6.528], [6.083, 12.397, 10.214], [11.091, 0.048, 9.895], [12.719, 6.875, 9.837], [0.839, 7.247, 0.603]], "S": [[6.997, 10.09, 1.406], [11.888, 1.56, 5.74], [10.127, 8.196, 1.791], [8.674, 8.659, 7.937], [4.217, 12.313, 11.442], [8.857, 3.257, 13.175], [12.887, 12.134, 9.603], [1.241, 1.594, 8.076], [4.816, 7.784, 3.147], [5.942, 11.444, 8.216], [4.385, 4.309, 4.049], [10.718, 13.347, 12.091], [1.241, 8.461, 2.462], [0.327, 8.652, 10.771], [7.414, 2.677, 2.946], [13.174, 5.379, 1.339], [9.432, 11.001, 3.756], [9.371, 12.736, 8.671], [6.282, 12.988, 3.619], [7.693, 11.794, 11.682]], "Sb": [[2.852, 5.762, 10.489], [10.385, 8.666, 4.17], [9.781, 6.461, 8.093], [6.039, 8.164, 10.735], [6.889, 10.582, 3.793], [3.785, 10.264, 8.284], [2.48, 3.326, 0.009], [9.41, 10.466, 1.177]], "Se": [[3.248, 10.425, 10.846], [12.804, 2.52, 3.989], [0.966, 12.786, 1.556], [11.515, 1.596, 2.267], [3.709, 13.372, 6.012], [13.195, 5.261, 6.544], [7.943, 5.641, 3.729], [5.701, 5.172, 0.635], [10.502, 6.692, 10.556], [1.711, 13.1, 4.8], [0.415, 4.86, 10.433], [8.416, 1.89, 6.323], [3.24, 1.949, 7.199], [5.98, 4.574, 9.19], [12.181, 12.733, 2.402], [12.717, 11.713, 7.449], [12.34, 7.318, 7.406], [6.725, 5.1, 7.011], [0.675, 13.062, 12.64], [11.633, 2.259, 9.231], [4.914, 7.922, 8.43], [3.751, 1.385, 1.18], [8.54, 0.367, 12.229], [9.484, 3.082, 9.718], [7.292, 5.843, 10.661], [2.102, 5.605, 6.829], [8.106, 7.633, 4.979], [5.687, 1.313, 13.256], [6.318, 2.899, 6.254], [8.062, 0.549, 2.739], [9.645, 5.222, 0.518], [2.338, 7.74, 5.929], [11.824, 4.866, 13.065], [0.429, 1.979, 12.37], [12.727, 8.641, 12.746], [2.386, 4.884, 3.221], [3.775, 3.418, 11.18], [2.931, 6.822, 12.951], [6.199, 1.296, 9.648], [8.276, 9.303, 10.004]]}}, "structure_relaxed_by_dft": {"cubic_cell_side_angstrom": 13.392, "positions_angstrom": {"Ge": [[2.438, 7.066, 3.761], [5.422, 5.566, 2.994], [6.869, 3.44, 0.686], [8.987, 1.577, 8.581], [0.783, 0.345, 6.162], [6.212, 13.074, 10.085], [11.398, 12.647, 9.27], [12.212, 7.004, 10.083], [0.447, 7.321, 0.807]], "S": [[7.131, 9.511, 2.101], [12.734, 2.066, 5.931], [10.513, 8.114, 1.838], [8.414, 8.806, 7.895], [4.107, 13.253, 10.862], [8.595, 3.901, 12.722], [12.862, 11.206, 8.346], [1.918, 0.306, 8.119], [4.581, 7.611, 3.342], [6.12, 12.104, 8.078], [4.099, 4.107, 4.086], [10.856, 11.76, 11.28], [1.041, 8.447, 2.688], [13.281, 8.789, 10.943], [7.425, 2.984, 2.778], [12.82, 5.577, 1.891], [9.785, 10.703, 4.075], [9.519, 12.853, 8.099], [7.033, 12.683, 3.962], [7.299, 12.031, 11.817]], "Sb": [[2.282, 6.057, 10.682], [10.811, 8.338, 4.21], [9.138, 6.495, 8.282], [5.975, 8.554, 10.664], [7.253, 10.272, 4.4], [3.975, 10.88, 8.076], [2.274, 3.488, 0.037], [9.262, 10.612, 1.57]], "Se": [[3.58, 11.124, 10.648], [12.8, 2.223, 3.701], [1.033, 12.55, 1.587], [11.199, 0.707, 2.918], [4.284, 0.368, 5.705], [12.74, 5.233, 6.811], [7.663, 5.105, 3.664], [5.386, 5.292, 0.644], [9.992, 6.825, 10.747], [2.354, 0.674, 4.378], [13.313, 5.032, 10.73], [8.789, 2.577, 6.417], [3.592, 1.65, 7.54], [5.286, 5.1, 8.836], [12.402, 12.038, 2.706], [12.89, 11.696, 6.169], [12.04, 7.306, 7.663], [6.187, 5.279, 6.674], [0.626, 13.15, 12.78], [12.496, 1.379, 9.285], [4.681, 8.412, 8.453], [3.768, 1.56, 0.993], [9.229, 13.081, 11.992], [10.617, 2.607, 9.985], [6.955, 6.058, 10.221], [1.7, 5.487, 6.998], [8.68, 7.38, 5.176], [5.699, 1.614, 13.096], [6.509, 2.976, 6.259], [8.154, 13.037, 2.071], [9.356, 5.64, 0.535], [2.093, 7.578, 6.091], [11.476, 4.445, 0.634], [0.112, 2.031, 12.985], [12.286, 8.669, 12.969], [2.148, 4.745, 3.284], [3.35, 3.716, 11.069], [2.519, 7.07, 13.11], [7.018, 1.89, 9.886], [8.153, 9.703, 9.883]]}}, "notes_on_the_results": {"why_null": "Values of r2scan_gap_ev and hse06_gap_ev that aren't known to be sound are left out."}, "run_times": ["the first learned potential's quench at 0.5 K/ps in LAMMPS, 4 melts to a run, 4 runs (399 to 401 atoms): 5,650 to 8,356 s each on 4 vCPUs (AMD EPYC).", "the second learned potential's quench at 0.5 K/ps in LAMMPS, 16 melts to a run: 6,845 s on 16 vCPUs (AMD EPYC).", "the second learned potential's quench of small cells in LAMMPS, 6 cells to a run: 101 s on 8 vCPUs (Intel Xeon).", "r²SCAN-D3 relaxation of the atoms in the DFT code, 6 cells to a run: 811 s on 16 vCPUs (Intel Xeon).", "HSE06 single point, 6 cells to a run: 135 s on 16 vCPUs (AMD EPYC).", "r²SCAN-D3 single point, 6 cells to a run: 98 s on 16 vCPUs (Intel Xeon)."]}